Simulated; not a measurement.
{"what": "One Ar atom of 25 eV hits hydroxylated monoclinic HfO₂(-111), with 2.3 terminal OH and 2.3 bridging OH per nm², along the normal, as an ion from a plasma would", "aimed_at": "point 1 of an evenly scattered sequence", "series": "Other records change one of the energy, the projectile, the angle, the aim and the surface.", "method": "Born–Oppenheimer dynamics on r²SCAN forces from plane-wave PAW DFT in VASP, at a cutoff of 400 eV, with the PAW files H_GW, O_GW_new, Hf_sv_GW and Ar_GW, the Γ point, Gaussian smearing of 0.08 eV and no dipole correction. Our script moved the atoms by velocity Verlet, with a varying time step. The slab was relaxed in r²SCAN, to forces of 0.04 eV/Å, and starts at rest, with no thermal or zero-point motion. The Ar arrives as a neutral atom with 25 eV far from the surface, and stands for an ion that has been neutralised on its way in. The atoms at the slab's back are on weak springs, with friction and a mass of at least 16 daltons, so that they take up the shock as a deep solid would. Atoms over 4.6 Å to the side of the first contact have a weaker friction, which takes up what would have spread sideways, unless the projectile has touched them or they're off their sites. Spin-polarised states are tried as atoms come loose. They're also tried every 70 steps while a bond is broken. From 438 fs on, up to 32 more trials come every four steps while a recoil of B, C, N, O, S, Se, Mo or W that has been torn from its bonds has no moment, or has come back with a high spin (when a lower one is tried), and up to 20 of them every ten steps while a bond is broken and there's no spin. A torn recoil counts as loose. If a trial's state is lower, and the atom or group that gains the moment is loose, that gets the difference back as motion, having been pulled back by too high a state. Otherwise the difference is lost. Whatever comes clear of the slab is taken out of the cell, and its energy is corrected for the rest of its way by calculating it and the slab apart. The run ends 60 fs after the last atom had 1 eV or was on its way out, or at a limit of time or steps. It goes on for up to 510 fs after the hardest collision while a halogen, or a projectile heavier than He, is driven in and most of the energy is potential, since it may then rebound. This one first stopped at 286 fs, and was continued in case a displaced atom had been slow only at its turning point. If a bond has changed, an atom other than H is over 2 Å from its place, or the slab has gained or lost an atom, it's then relaxed with its back held, which is a sudden quench.", "surface": "The slab was cut from the bulk crystal, with 3 trilayers, of which the lowest is held. Water was split on it, at places that were sought with the learned potential PET-MAD and ranked in r²SCAN+rVV10. Its back has the same ending, which is held too. A terminal OH can lean over to bridge two Hf at almost no change of energy, so an adsorbate can move it. On the like face of ZrO₂ every OH is bridging. For this impact it was thickened by 3.2 Å of its crystal. The cell is Hf₄₈O₁₀₂H₁₂, over 131 Å², and 14.5 Å thick. Here only 39 atoms count as its back, and the rest are free.", "known_errors": "This is one trajectory, and no yield or mean. The first collision changes smoothly with the aim and the energy, but what leaves and what damage stays can change wholly with a shift of a few tenths of an Å, as a real surface's vibrations would bring. The surface is undamaged, where one under a plasma is soon disordered. The electrons stay in their ground state, so an ion's neutralisation energy and any heating of the electrons are left out. Along the part of its path that lies no more than 1 Å outside the slab, Lindhard and Scharff's formula puts the projectile's loss to them at 2.3 eV (9% of its energy), which is only a rough guide for so slow an atom, and ignores the slab's gap, which should lessen it. The usual cells' sizes and frictions were tested with the learned potential NEP89 and a ZBL repulsion, on 780 impacts of Ar at 25 to 75 eV on 13 surfaces, against cells of about 800 to 1,500 atoms, which for the amorphous ones were wider but no deeper. The projectile's fate was the same in 97%, and the energy that it kept differed by a mean 0.4% of the impact's. Where either cell lost an atom off its top, both lost as many in about 70%. The counts of broken bonds differed by 28% of their mean. This sort of impact hasn't been checked against measurements.", "doubts": ["Some of these results are doubtful; see the notes after them."], "depths": "Depths count down from the host's top, which is the highest atom of its own elements in the slab at rest, outside any loose molecule, and are negative above that. Bonds are judged by distance.", "first_atoms_near_the_line_of_flight_in_r²SCAN": [{"atom": "O", "depth_Å": 1.75, "off_the_line_by_Å": 0.89, "bonded_to": "3 Hf", "its_shortest_bond_Å": 2.07, "Bader_charge_e": -1.31}, {"atom": "O", "depth_Å": 1.34, "off_the_line_by_Å": 1.97, "bonded_to": "3 Hf", "its_shortest_bond_Å": 2.15, "Bader_charge_e": -1.35}, {"atom": "Hf", "depth_Å": 1.94, "off_the_line_by_Å": 1.51, "bonded_to": "6 O", "its_shortest_bond_Å": 1.98, "Bader_charge_e": 2.62}, {"atom": "O", "depth_Å": 3.91, "off_the_line_by_Å": 1.63, "bonded_to": "3 Hf", "its_shortest_bond_Å": 1.98, "Bader_charge_e": -1.28}], "outcome_in_r²SCAN": "The Ar is reflected, and keeps 2.92 eV (11.7% of its energy). Nothing else leaves within 543 fs. Once relaxed, atoms of the slab that have moved by over 1 Å: 1 O and 2 H (the deepest began 0.3 Å beneath the host's top). The furthest move is 2.25 Å. Bonds between its remaining atoms that are broken: none. New ones: 1 Hf–O (2.34 Å). That is only a rearrangement, within 0.2 eV of the untouched slab's energy.", "the_trajectory_in_r²SCAN": {"fs": 543, "steps": 379, "the_projectile's_greatest_depth_Å": 1.16, "its_closest_approaches_Å": {"H": 2.47, "Hf": 1.83, "O": 1.74}, "what_came_clear": [{"what": "Ar", "through": "the top", "clear_after_fs": 164, "kinetic_energy_far_away_eV": 2.92, "degrees_from_the_normal": 13, "turned_by_degrees": 167, "cost_of_the_rest_of_its_way_when_taken_out_eV": 0.03}], "greatest_kinetic_energy_of_one_of_the_slab's_atoms_eV": {"O": {"in_the_trajectory": 6.76, "from_a_head-on_collision_of_two_free_atoms": 20.42}, "Hf": {"in_the_trajectory": 3.32, "from_a_head-on_collision_of_two_free_atoms": 14.94}, "H": {"in_the_trajectory": 0.6, "from_a_head-on_collision_of_two_free_atoms": 2.4}}, "where_the_energy_is_at_the_end_eV": {"the_motion_of_all_that_left": 2.92, "the_motion_of_all_that_stayed": 6.14, "potential_energy": 6.35, "taken_up_by_friction": 11.48, "lost_by_the_total's_error": -1.9}, "some_steps": {"columns": ["fs", "the projectile's depth, Å", "its kinetic energy, eV", "its nearest atom, Å", "the slab's kinetic energy, eV", "the potential energy, eV"], "rows": [[1.2, -2.23, 25.04, "H 3.69", 0.0, -0.03], [7.1, -1.58, 25.05, "O 3.33", 0.0, -0.05], [13.0, -0.93, 24.86, "O 2.83", 0.0, 0.15], [18.9, -0.28, 23.39, "O 2.24", 0.04, 1.58], [26.3, 0.44, 15.04, "O 1.76", 1.68, 8.31], [33.4, 0.9, 4.49, "Hf 1.84", 7.33, 13.21], [37.8, 1.05, 2.72, "Hf 1.87", 9.22, 13.12], [52.5, 1.16, 2.8, "O 2.06", 8.19, 14.08], [94.5, 0.29, 2.88, "O 2.56", 8.82, 13.08], [111.0, -0.25, 2.8, "O 2.39", 7.98, 13.75], [127.5, -0.83, 2.91, "O 2.78", 7.03, 14.35], [160.5, -2.05, 2.95, "O 3.78", 8.69, 12.08], [201.0, null, null, null, 9.86, 10.14], [527.6, null, null, null, 6.33, 6.47]]}}, "the_hardest_collision": {"about": "The step with the greatest force on the projectile, before anything had left. Its potential energy counts from the slab at rest and the projectile far away, and is a single point in each method on r²SCAN's structures.", "fs": 33.4, "depth_Å": 0.9, "nearest_atom": "Hf", "distance_Å": 1.84, "r²SCAN_force_eV_per_Å": 28.1, "the_projectile's_kinetic_energy_eV": 4.49, "potential_energy_eV": {"r²SCAN": 13.21, "r²SCAN+rVV10": 12.97, "PBEsol": 12.38, "RPBE": 14.11, "HSE06": 13.24}, "the_methods'_spread": "1.73 eV, which is 7% of the impact's energy"}, "afterwards": {"about": "The slab was relaxed in r²SCAN to forces of 0.04 eV/Å, which can leave a few tenths of an eV of strain. The lasting energy is that of this slab, and of each atom or group that was taken out, relaxed and at rest, over the untouched slab's and the free projectile's. The other methods' are single points on r²SCAN's structures.", "lasting_energy_eV (negative is downhill)": {"r²SCAN": 0.2, "r²SCAN+rVV10": 0.19, "PBEsol": 0.25, "RPBE": 0.22}, "methods_on_its_sign": "too near zero to tell", "starting_places_with_no_like_atom_within_1_Å": "1 O and 2 H", "the_furthest_moves_of_over_1_Å": ["O from 2.30 4.57 0.00 to 3.51 6.43 -0.35", "H from 1.52 3.00 -0.25 to 0.62 1.36 -0.10", "H from 3.09 4.53 0.56 to 3.66 5.89 0.45"]}, "starting_structure": {"about": "36 atoms at and beneath the first contact, relaxed in r²SCAN. All places are in Cartesian Å, with x and y from the aim, and z from the host's top. The line of flight crosses x = y = 0 at z = 2.53.", "cell": [[11.87, 0.0, 0.0], [-4.945, 11.033, 0.0], [0.0, 0.0, 28.5]], "r²SCAN_gap_on_these_k-points_eV": 4.81, "atoms": ["H -3.18 0.86 0.56", "H 2.43 -2.82 0.56", "O 1.64 -2.79 0.00", "O -3.97 0.89 0.00", "H 1.52 3.00 -0.25", "H 0.86 -4.35 -0.25", "O 0.99 2.25 -0.67", "O -2.44 -2.47 -1.16", "O 3.83 1.21 -1.16", "O -1.62 1.11 -1.34", "O 3.98 -2.56 -1.34", "Hf -0.69 3.01 -1.72", "Hf -1.35 -4.34 -1.72", "O 0.82 -0.35 -1.75", "Hf -1.20 -0.92 -1.94", "Hf 1.90 -2.20 -1.93", "Hf -3.70 1.47 -1.94", "O -0.09 -2.73 -1.96", "O 0.57 4.62 -1.96", "Hf 2.05 1.23 -2.25", "Hf -4.21 -2.45 -2.25", "O -3.27 -0.47 -2.67", "O 3.00 3.21 -2.67", "O 2.34 -4.14 -2.67", "O 3.11 -0.61 -2.84", "O -2.49 3.07 -2.84", "O 0.30 2.11 -3.20", "O -1.15 -1.15 -3.91", "O 1.53 -2.19 -4.30", "O 2.35 1.34 -4.41", "Hf -2.93 -0.34 -4.78", "O -1.66 1.24 -5.02", "Hf 2.82 -0.65 -5.05", "Hf 0.30 1.83 -5.22", "Hf -0.23 -2.13 -5.49", "O 0.78 -0.15 -5.84"]}, "notes_on_the_results": {"doubts": ["The total energy rose by up to 1.90 eV (8% of the impact's energy)."]}, "run_times": ["r²SCAN relaxation in VASP (162 atoms): 3,700 s on 32 vCPUs (AMD EPYC).", "single points of a free atom or molecule in VASP, in several spin states (r²SCAN) (1 atoms): 32 s on 16 vCPUs (AMD EPYC).", "a leg of a r²SCAN trajectory in VASP, 8 runs (163 atoms): 2,976 to 7,694 s each on 32 vCPUs (AMD EPYC, Intel Xeon).", "r²SCAN relaxation in VASP, after an impact, 2 runs (162 atoms): 4,435 to 5,081 s each on 32 vCPUs (AMD EPYC).", "single points in VASP (r²SCAN, r²SCAN+rVV10, PBEsol, RPBE), 3 runs (162 to 163 atoms): 469 to 679 s each on 32 vCPUs (AMD EPYC).", "single points of a free atom or molecule in VASP, in several spin states (r²SCAN, r²SCAN+rVV10, PBEsol, RPBE) (1 atoms): 54 s on 16 vCPUs (AMD EPYC).", "r²SCAN single point in VASP, with Bader's charges by critic2 (162 atoms): 445 s on 32 vCPUs (AMD EPYC).", "single points in VASP (r²SCAN, HSE06), 2 runs (162 to 163 atoms): 2,954 to 3,069 s each on 32 vCPUs (AMD EPYC).", "single points of a free atom or molecule in VASP, in several spin states (r²SCAN, HSE06) (1 atoms): 52 s on 16 vCPUs (AMD EPYC)."]}